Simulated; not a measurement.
{"formula": "Cs2Sc7CCl18", "space_group": "R-3", "property": "Bader charges", "method": {"name": "r²SCAN+rVV10, with Bader's analysis of the density", "program": "our DFT code", "known_error": "In our tests on over 100 crystals, our DFT code's and VASP's mean charges of an element differed by 0.01 e in the median, and by about 0.3 e at most, in perchlorates, where our DFT code's match a calculation with all the electrons."}, "notes": ["Sites are numbered by element in the order of the structure's list, and are given only where an element's atoms differ by 0.05 e or more.", "A Bader charge is not an oxidation state: in a salt it's usually smaller, and in an alloy it also counts how the atoms share the space.", "Our own script averages the atoms' charges, and gives any maximum of the density on a bond between two like atoms of a non-metal or metalloid to those atoms.", "Electrons between the atoms, as in an electride, count as an atom's unless the density has a maximum there.", "The remaining notes are on the crystal's structure and ground state.", "Without a U, r²SCAN+rVV10 can turn an insulating oxide or halide with moments into a metal.", "r²SCAN+rVV10 can give a metal moments that are too large, or that the real one lacks, and can choose the wrong order."], "caution": "The crystal's structure or ground state is in some doubt; see the notes after the results.", "values": {"mean_charges_e": {"Cs": 0.89, "Sc": 1.91, "C": -2.22, "Cl": -0.72}, "charges_of_unlike_sites_e": {"Sc1": 2.04, "Sc2": 1.89}, "mean_basin_volumes_Å3": {"Cs": 35.3, "Sc": 9.8, "C": 19.3, "Cl": 28.8}}, "structure": {"cell": {"a": 9.481, "c": 26.078}, "sites": [["Cs", "6c", 0, 0, 0.277], ["Sc", "3a", 0, 0, 0], ["Sc", "18f", 0.0547, 0.2277, 0.5517], ["C", "3b", 0, 0, 0.5], ["Cl", "18f", 0.0324, 0.2304, 0.9447], ["Cl", "18f", 0.0439, 0.2463, 0.1679], ["Cl", "18f", 0.0553, 0.2358, 0.3897]], "relaxed_in": "r²SCAN+rVV10", "starting_structure": "a guess, made by putting other elements into another crystal's structure, and relaxing or resizing it with learned potentials"}, "ground_state": {"method": "r²SCAN+rVV10", "program": "our DFT code", "energy_above_hull_meV_per_atom": 0, "magnetic_order": "ferromagnetic", "kind_of_order_is_decided_in_this_method": false}, "notes_on_the_results": {"notes": ["The remaining notes are on the crystal's structure and ground state.", "The magnetic order is undecided, since a rougher run with opposed spins, which are slight within the atomic spheres, ended near or below parallel spins and wasn't followed up.", "The ground state's Fermi level lies less than 0.1 eV above a gap of about 2.6 eV, with 1 electron between them for every 28 atoms. A functional without exact exchange, or a high symmetry, can spread out a carrier that the real crystal traps."]}, "run_times": {"this_property": ["Our DFT code, r²SCAN+rVV10 single point with Bader charges (28 atoms, 162 k-points, spin-polarised): 3.1 min on 16 vCPUs (Intel Xeon)."]}}